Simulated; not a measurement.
{"formula": "RaSe3", "space_group": "P-42_1m", "property": "effective masses", "method": {"name": "r²SCAN+rVV10 without spin–orbit coupling or phonons, as the bare bands' conductivity masses, averaged over each edge's carriers at 300 K", "program": "The DFT code and BoltzTraP2 26.3.1", "known_error": "In our tests against HSE06 with spin–orbit coupling, r²SCAN's mean masses were 8% off for the electrons of 12 semiconductors and 13% off for the holes of nine, which were mostly too light."}, "notes": ["A carrier's mass is the harmonic mean over directions.", "The distance to the next band is the least at one k-point, among the states within 0.1 eV of the edge.", "Spin–orbit coupling on its heavy atoms can change the masses markedly.", "Spin–orbit coupling splits a degenerate valence top, and can make the holes' density-of-states mass lighter.", "Coordinates of k are in the reciprocal axes of the conventional cell.", "The remaining notes are on the crystal's structure and ground state.", "Nearly all the compounds of Ra from which the hull is built are copies of like elements' compounds, so a missing competing phase is likelier than usual.", "The gap in r²SCAN+rVV10 is typically 20 to 30% too narrow, by our tests."], "structure": {"cell": {"a": 7.417, "c": 4.347}, "sites": [["Ra", "2a", 0, 0, 0], ["Se", "2c", 0, 0.5, 0.1805], ["Se", "4e", 0.1885, 0.6885, 0.4856]], "relaxed_in": "r²SCAN+rVV10", "starting_structure": "a guess, made by putting other elements into another crystal's structure, with its cell estimated from like compounds, by learned potentials and a fit to DFT's volumes"}, "values": {"electron_mass_mₑ": 0.53, "electron_masses_by_direction_mₑ": {"in the ab plane": 0.47, "along c": 0.72}, "electron_density_of_states_mass_mₑ": 0.77, "effective_density_of_conduction_states_at_300_K_per_cm3": 1.7e+19, "conduction_bottom_at": "near k = (0, 0, 0.17)", "distance_to_the_next_conduction_band_eV": 0.06, "hole_mass_mₑ": 1.9, "hole_masses_by_direction_mₑ": {"in the ab plane": 1.9, "along c": 2.0}, "hole_density_of_states_mass_mₑ": 2.9, "effective_density_of_valence_states_at_300_K_per_cm3": 1.2e+20, "valence_top_at": "Γ", "distance_to_the_next_valence_band_eV": 0.0}, "ground_state": {"method": "r²SCAN+rVV10", "program": "dft", "energy_above_hull_meV_per_atom": 0, "magnetic_order": "none"}, "notes_on_the_results": {"notes": ["Two bands meet at the valence top, to within 5 meV."]}, "run_times": {"this_property": ["r²SCAN+rVV10 single point with band energies, 3 runs (8 atoms, 54 k-points): from 13 s (bands at 1 k-point) to 34 s (bands at 49 k-points) on 4 vCPUs (AMD EPYC), summing to 81 s.", "r²SCAN+rVV10 single point with band energies, 4 runs (8 atoms, 54 k-points): from 26 s (bands at 160 k-points) to 48 s (bands at 320 k-points) on 16 vCPUs (AMD EPYC), summing to 2.5 min.", "BoltzTraP2, band interpolation and Boltzmann transport (8 atoms, 4 bands, 466 irreducible k-points): 14 s on 4 vCPUs (AMD EPYC).", "Together these used 47 vCPU-minutes."]}}